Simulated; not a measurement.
{"material": "Amm2 KNbO₃(010) on Pnma YFeO₃(001)", "family": "junctions of semiconductors and insulators", "design": {"substrate": "YFeO3", "film": "KNbO3", "fit": 1}, "method": "One abrupt interface between two stoichiometric slabs in vacuum, at 0 K, with the film strained to the substrate. Indices are on the axes of each space group's standard setting. Each crystal was relaxed beforehand in r²SCAN+rVV10 in VASP. The learned potential PET-MAD ranked its faces and endings, and with D3 chose the arrangement, and but for magnetic metals and some other magnets set the film's thinning and inner displacements and each slab's far face, which DFT holds as they are. r²SCAN+rVV10 in our DFT code (PAW, 480 eV, dipole correction) relaxed up to 6 Å on each side of the interface, and the same atoms of each slab alone, for up to three pairs of endings. The values are those of the pair with the highest work of separation less the cost of its two cuts, which is the potential's less what the bare slabs gain in DFT. Band edges are those of the unstrained bulk crystals in HSE06, plus any spin–orbit shift from r²SCAN in VASP, lined up by the atoms' potentials in each slab's middle, and followed to the interface along any field there.", "check_against_measurements": {"summary": "The valence offsets were compared with published measurements on 103 pairs, whatever face was measured, and the conduction offsets on 40, many of them derived from measured gaps. They were 0.91 and 0.93 eV off (root mean square). Half of the valence offsets were within 0.38 eV, but 19 missed by over 1 eV, and the worst by 3.9 eV. Sorted afterwards, those with a face that is said to be made neutral by a partly filled plane, or with a warning of a field, did no better than predicting no change, and those with a gap of over 6 eV were about 1.2 eV off. The work and the dipole are unchecked. About a fifth of the library was added after this comparison: most of its magnets, ordered alloys and semimetals, every crystal of over 24 atoms, and those with Pr, Nd or a noble gas.", "properties": {"valence offset": {"bar": "missed, with a mean error in a change of 0.92 eV, against a bar of 0.35 and 1.76 for predicting no change", "least_change_taken_as_resolved": "0.95 eV"}, "conduction offset": {"bar": "missed, with a mean error in a change of 0.70 eV, against a bar of 0.35 and 1.42 for predicting no change", "least_change_taken_as_resolved": "0.95 eV"}}}, "warnings": ["HSE06 can miss a magnet's gap by over 1 eV. It makes those of iron(III)'s and chromium(III)'s oxides too wide, and those of manganese(II)'s compounds too narrow.", "Nothing tests how far the two crystals would react in time, or whether this interface could be grown. Other faces, endings or oxygen contents can give very different values."], "caution": "Some of these results are doubtful; see the notes after them.", "substrate": {"formula": "YFeO3", "space_group": "Pnma", "lattice_lengths_A": [5.588, 7.568, 5.253], "face": "(001)", "cells_in_the_ending": 1, "outer_planes_before_relaxing": "O₂, O at 0.4 Å, Y₂Fe₂ at 1.0 Å, O at 1.6 Å", "on_the_relaxed_bare_face": "each element's outermost atom lies at a depth of 0.0 Å for O, 0.8 Å for Y and 0.9 Å for Fe", "space_group_note": "The group is that without the spins. The cell was relaxed in a magnetic order of lower symmetry.", "hse06_gap_eV": 3.63, "r2scan_rvv10_gap_without_spin_orbit_coupling_eV": 1.64, "spin_orbit_coupling_included": false, "bare_ionisation_energy_eV": 6.52, "bare_electron_affinity_eV": 2.89}, "film": {"formula": "KNbO3", "space_group": "Amm2", "lattice_lengths_A": [3.965, 5.683, 5.701], "face": "(010)", "cells_in_the_ending": 1, "outer_planes_before_relaxing": "O, KNbO at 1.4 Å, O₂ at 2.8 Å (the cut goes through a plane of O₂, and leaves it partly filled, with O)", "on_the_relaxed_bare_face": "each element's outermost atom lies at a depth of 0.0 Å for O, 1.1 Å for K and 1.3 Å for Nb", "note": "The lattice lengths are the unstrained crystal's, and the bare levels the strained film's.", "hse06_gap_eV": 3.29, "r2scan_rvv10_gap_without_spin_orbit_coupling_eV": 2.38, "spin_orbit_coupling_included": true, "bare_ionisation_energy_eV": 7.96, "bare_electron_affinity_eV": 4.67}, "fit": "2 cells of KNbO₃(010) on 1 of YFeO₃(001), with [001] along [100], in 42.3 Å² and 160 atoms; the film is strained by −2.0% and −4.6% in the plane and +3.1% along its normal", "values": {"valence_offset_eV": -1.17, "conduction_offset_eV": -1.51, "work_of_separation_J_per_m2": 2.39, "shortest_distance_across_A": 2.02, "interface_dipole_eV": 0.28, "alignment": "staggered (type II), with the lower conduction edge in KNbO₃ and the higher valence edge in YFeO₃"}, "standard_errors": {}, "definitions": {"valence_offset_eV": "The film's valence edge less the substrate's.", "conduction_offset_eV": "The film's conduction edge less the substrate's.", "work_of_separation_J_per_m2": "The energy to part the interface into two relaxed slabs, with the film still strained.", "shortest_distance_across_A": "The shortest distance between an atom of the substrate and one of the film.", "interface_dipole_eV": "How far joining raises the film's levels against the substrate's, from where a common vacuum level puts them."}, "search": ["the learned potential PET-MAD, with D3's dispersion, relaxed 32 placings, and has a work of separation of 2.56 J/m² for this one", "YFeO₃ ends, before relaxing and in one cell of its face, in O₂, O at 0.4 Å, Y₂Fe₂ at 1.0 Å, O at 1.6 Å", "KNbO₃ ends, before relaxing and in one cell of its face, in O, KNbO at 1.4 Å, O₂ at 2.8 Å (the cut goes through a plane of O₂, and leaves it partly filled, with O)", "the potential has no spin, and was given Ga in place of Fe"], "other_endings": [], "bonding": "shortest distance across 2.02 Å (O–Fe, the film's atom first); contacts within 1.17 times their covalent radii and 0.7 Å of both atoms' shortest: O–Fe 4.7 per nm² at 2.02 Å, Nb–O 4.7 per nm² at 2.10 Å, O–Y 7.1 per nm² at 2.42–2.45 Å, K–O 2.4 per nm² at 2.49 Å", "magnetism": ["bulk YFeO₃ is antiferromagnetic, with 4.0 µB on Fe, which came lowest from 4 collinear starts in VASP's r²SCAN before it was relaxed, by 82 meV for each magnetic atom; longer and non-collinear orders weren't tried, and the real crystal's may differ", "in our DFT code's spheres, which differ from VASP's, its magnetic atoms nearest the interface have 3.8 µB on Fe, against 3.6 µB on Fe at the bare face; inside the slab they have 3.8 µB on Fe", "YFeO₃'s cells are counted as magnetic ones, and its slab's moments needn't cancel", "YFeO₃'s edges leave out spin–orbit coupling", "with spins started as in the bulk, the joined cell has 0.0 µB, and its parts 0.0"], "moments_of_the_structures_atoms_bohr_magnetons": [-0.17, 0.17, -0.0, -0.0, 3.62, -3.62, 0.0, 0.0, 0.04, -0.04, -0.07, 0.07, -0.0, -0.0, -3.76, 3.76, -0.0, 0.0, -0.01, 0.01, 0.01, -0.01, -0.0, 0.0, 3.78, -3.78, -0.0, -0.0, 0.01, -0.01, -0.01, 0.01, 0.0, 0.0, -3.79, 3.79, 0.0, -0.0, -0.01, 0.01, 0.01, -0.01, 0.0, 0.0, 3.79, -3.79, 0.0, -0.0, 0.01, -0.01, -0.01, 0.01, 0.0, 0.0, -3.79, 3.79, -0.0, -0.0, -0.01, 0.01, 0.01, -0.01, 0.0, -0.0, 3.79, -3.79, 0.0, 0.0, 0.01, -0.01, -0.01, 0.01, -0.0, 0.0, -3.78, 3.78, -0.0, 0.0, -0.03, 0.03, 0.02, -0.02, -0.0, 0.0, 3.76, -3.76, -0.0, 0.0, -0.09, 0.09, 0.0, 0.0, -0.0, -0.0, 0.0, -0.0, 0.0, 0.0, -0.0, -0.0, -0.0, 0.0, -0.0, -0.0, -0.0, -0.0, -0.0, -0.0, -0.0, -0.0, -0.0, 0.0, -0.0, -0.0, -0.0, -0.0, -0.0, -0.0, -0.0, -0.0, -0.0, -0.0, -0.01, -0.0, -0.07, 0.0, 0.0, 0.0, -0.0, -0.0, -0.0, -0.0, 0.0, -0.0, 0.0, -0.0, 0.0, 0.0, -0.0, 0.0, 0.0, -0.0, 0.0, -0.0, 0.0, 0.0, 0.0, 0.0, 0.0, 0.0, 0.0, 0.0, 0.0, 0.0, 0.0, 0.0, 0.0, 0.01, 0.0, 0.07], "structure": {"cell_A": [[5.588, 0.0, 0.0], [0.0, 7.568, 0.0], [0.0, 0.0, 57.6]], "symbols": "O O O Y Fe Fe Y O O O O O O Y Fe Fe Y O O O O O O Y Fe Fe Y O O O O O O Y Fe Fe Y O O O O O O Y Fe Fe Y O O O O O O Y Fe Fe Y O O O O O O Y Fe Fe Y O O O O O O Y Fe Fe Y O O O O O O Y Fe Fe Y O O O O K Nb O O O K Nb O O O K Nb O O O K Nb O O O K Nb O O O K Nb O O O K Nb O O O K Nb O O O K Nb O O O K Nb O O O K Nb O O O K Nb O O O K Nb O O O K Nb O O", "substrate_atoms": 90, "positions_from_the_learned_potential_A": [[1.86, 3.61, 7.11], [1.86, 0.18, 7.11], [0.15, 5.67, 7.56], [2.99, 1.89, 7.87], [0.19, 7.55, 8.01], [0.19, 3.8, 8.0], [2.46, 5.68, 7.93], [5.29, 1.89, 8.18], [3.95, 4.16, 8.94], [3.95, 7.19, 8.94], [1.1, 4.12, 9.67], [1.1, 7.22, 9.67], [2.59, 1.89, 10.01], [5.21, 5.67, 10.39], [2.82, 7.56, 10.56], [2.82, 3.79, 10.56], [0.39, 1.89, 10.67], [3.02, 5.68, 11.1], [4.48, 3.34, 11.59], [4.48, 0.44, 11.59], [1.7, 3.35, 12.16], [1.7, 0.43, 12.16], [0.22, 5.68, 12.59], [3.19, 1.89, 13.07], [0.0, 0.0, 13.17], [0.0, 3.78, 13.17], [2.4, 5.68, 13.27], [5.37, 1.89, 13.75], [3.89, 4.21, 14.18], [3.89, 7.14, 14.18], [1.09, 4.21, 14.79], [1.09, 7.14, 14.79], [2.58, 1.89, 15.22], [5.2, 5.68, 15.7], [2.79, 0.0, 15.8], [2.79, 3.78, 15.8], [0.39, 1.89, 15.9], [3.01, 5.68, 16.38], [4.5, 3.35, 16.81], [4.5, 0.43, 16.81], [1.7, 3.35, 17.41], [1.7, 0.43, 17.41], [0.22, 5.68, 17.84], [3.19, 1.89, 18.32], [0.0, 0.0, 18.42], [0.0, 3.78, 18.42], [2.4, 5.68, 18.52], [5.37, 1.89, 19.01], [3.89, 4.21, 19.43], [3.89, 7.14, 19.43], [1.09, 4.21, 20.04], [1.09, 7.14, 20.04], [2.58, 1.89, 20.47], [5.2, 5.68, 20.95], [2.79, 0.0, 21.05], [2.79, 3.78, 21.05], [0.39, 1.89, 21.15], [3.01, 5.68, 21.63], [4.5, 3.35, 22.06], [4.5, 0.43, 22.06], [1.7, 3.35, 22.67], [1.7, 0.43, 22.67], [0.22, 5.68, 23.1], [3.19, 1.89, 23.58], [0.0, 0.0, 23.68], [0.0, 3.78, 23.68], [2.4, 5.68, 23.78], [5.37, 1.89, 24.26], [3.89, 4.2, 24.66], [3.89, 7.15, 24.66], [1.1, 4.21, 25.26], [1.1, 7.14, 25.26], [2.59, 1.89, 25.73], [5.2, 5.68, 26.18], [2.79, 0.0, 26.25], [2.79, 3.78, 26.25], [0.38, 1.89, 26.47], [2.98, 5.68, 26.79], [4.48, 3.44, 27.25], [4.48, 0.34, 27.25], [1.73, 3.41, 27.86], [1.73, 0.37, 27.86], [0.21, 5.68, 28.38], [3.19, 1.89, 28.78], [5.57, 7.55, 28.89], [5.56, 3.8, 28.89], [2.49, 5.67, 28.94], [5.43, 1.89, 29.13], [3.89, 4.04, 29.96], [3.89, 7.3, 29.97], [1.35, 3.77, 50.49], [5.5, 1.88, 49.44], [2.51, 3.77, 49.16], [3.02, 1.88, 49.34], [1.38, 3.77, 47.71], [4.23, 3.77, 47.75], [2.69, 1.88, 46.24], [5.36, 3.77, 46.28], [0.1, 1.88, 46.25], [4.16, 3.77, 44.85], [1.37, 3.77, 44.78], [5.47, 1.89, 43.35], [2.56, 3.8, 43.35], [2.88, 1.89, 43.35], [1.36, 3.77, 41.92], [4.16, 3.77, 41.85], [2.68, 1.89, 40.42], [5.36, 3.8, 40.42], [0.09, 1.89, 40.42], [4.16, 3.77, 38.99], [1.37, 3.77, 38.92], [5.47, 1.89, 37.49], [2.56, 3.8, 37.49], [2.88, 1.89, 37.49], [1.35, 3.82, 36.06], [4.15, 3.82, 35.95], [2.69, 1.89, 34.64], [5.38, 3.76, 34.55], [0.09, 1.89, 34.7], [4.18, 3.63, 33.09], [1.41, 3.63, 33.09], [5.51, 1.89, 31.64], [2.6, 3.79, 31.64], [2.81, 1.89, 31.17], [1.25, 4.1, 30.37], [1.35, 7.55, 50.49], [5.5, 5.66, 49.44], [2.51, 7.55, 49.16], [3.02, 5.66, 49.34], [1.38, 7.55, 47.71], [4.23, 7.55, 47.75], [2.69, 5.66, 46.24], [5.36, 7.55, 46.28], [0.1, 5.66, 46.25], [4.16, 7.55, 44.85], [1.37, 7.55, 44.78], [5.47, 5.67, 43.35], [2.56, 0.01, 43.35], [2.88, 5.67, 43.35], [1.36, 7.55, 41.92], [4.16, 7.55, 41.85], [2.68, 5.67, 40.42], [5.36, 0.01, 40.42], [0.09, 5.67, 40.42], [4.16, 7.55, 38.99], [1.37, 7.55, 38.92], [5.47, 5.67, 37.49], [2.56, 0.01, 37.49], [2.88, 5.67, 37.49], [1.35, 7.52, 36.06], [4.15, 7.52, 35.95], [2.68, 5.67, 34.58], [5.38, 0.01, 34.55], [0.07, 5.67, 34.41], [4.18, 0.15, 33.09], [1.41, 0.15, 33.09], [5.39, 5.67, 31.72], [2.6, 7.56, 31.64], [2.86, 5.67, 31.91], [1.25, 7.24, 30.37]], "relaxed_positions_A": [[1.86, 3.61, 7.11], [1.86, 0.18, 7.11], [0.15, 5.67, 7.56], [2.99, 1.89, 7.87], [0.19, 7.55, 8.01], [0.19, 3.8, 8.0], [2.46, 5.68, 7.93], [5.29, 1.89, 8.18], [3.95, 4.16, 8.94], [3.95, 7.19, 8.94], [1.1, 4.12, 9.67], [1.1, 7.22, 9.67], [2.59, 1.89, 10.01], [5.21, 5.67, 10.39], [2.82, 7.56, 10.56], [2.82, 3.79, 10.56], [0.39, 1.89, 10.67], [3.02, 5.68, 11.1], [4.48, 3.34, 11.59], [4.48, 0.44, 11.59], [1.7, 3.35, 12.16], [1.7, 0.43, 12.16], [0.22, 5.68, 12.59], [3.19, 1.89, 13.07], [0.0, 0.0, 13.17], [0.0, 3.78, 13.17], [2.4, 5.68, 13.27], [5.37, 1.89, 13.75], [3.89, 4.21, 14.18], [3.89, 7.14, 14.18], [1.09, 4.21, 14.79], [1.09, 7.14, 14.79], [2.58, 1.89, 15.22], [5.2, 5.68, 15.7], [2.79, 0.0, 15.8], [2.79, 3.78, 15.8], [0.39, 1.89, 15.9], [3.01, 5.68, 16.38], [4.5, 3.35, 16.81], [4.5, 0.43, 16.81], [1.7, 3.35, 17.41], [1.7, 0.43, 17.41], [0.22, 5.68, 17.84], [3.19, 1.89, 18.32], [0.0, 0.0, 18.42], [0.0, 3.78, 18.42], [2.4, 5.68, 18.52], [5.37, 1.89, 19.01], [3.89, 4.21, 19.43], [3.89, 7.14, 19.43], [1.09, 4.21, 20.04], [1.09, 7.14, 20.04], [2.58, 1.89, 20.47], [5.2, 5.68, 20.95], [2.79, 0.0, 21.05], [2.79, 3.78, 21.05], [0.39, 1.89, 21.15], [3.01, 5.68, 21.63], [4.5, 3.35, 22.06], [4.5, 0.43, 22.06], [1.7, 3.35, 22.67], [1.7, 0.43, 22.67], [0.22, 5.68, 23.1], [3.19, 1.89, 23.58], [0.0, 0.0, 23.68], [0.0, 3.78, 23.68], [2.4, 5.68, 23.78], [5.37, 1.89, 24.26], [3.88, 4.21, 24.67], [3.88, 7.14, 24.67], [1.09, 4.22, 25.29], [1.09, 7.13, 25.29], [2.57, 1.89, 25.72], [5.19, 5.68, 26.2], [2.78, 0.0, 26.28], [2.78, 3.78, 26.28], [0.38, 1.89, 26.45], [3.0, 5.68, 26.87], [4.49, 3.42, 27.28], [4.49, 0.37, 27.28], [1.73, 3.38, 27.91], [1.73, 0.4, 27.91], [0.22, 5.68, 28.38], [3.19, 1.89, 28.84], [5.57, 7.56, 28.92], [5.56, 3.79, 28.92], [2.47, 5.67, 28.99], [5.41, 1.89, 29.22], [3.85, 4.05, 30.03], [3.85, 7.3, 30.04], [1.37, 3.77, 50.53], [5.53, 1.88, 49.48], [2.53, 3.77, 49.2], [3.04, 1.88, 49.39], [1.41, 3.77, 47.76], [4.25, 3.77, 47.8], [2.72, 1.88, 46.29], [5.38, 3.77, 46.32], [0.12, 1.88, 46.3], [4.18, 3.77, 44.9], [1.39, 3.77, 44.82], [5.5, 1.89, 43.39], [2.59, 3.8, 43.39], [2.91, 1.89, 43.39], [1.39, 3.77, 41.97], [4.19, 3.77, 41.89], [2.7, 1.89, 40.46], [5.38, 3.8, 40.46], [0.12, 1.89, 40.46], [4.18, 3.77, 39.04], [1.39, 3.77, 38.96], [5.5, 1.89, 37.53], [2.59, 3.8, 37.53], [2.91, 1.89, 37.53], [1.36, 3.82, 36.13], [4.17, 3.81, 36.01], [2.7, 1.89, 34.69], [5.39, 3.76, 34.6], [0.1, 1.89, 34.77], [4.18, 3.62, 33.16], [1.4, 3.63, 33.17], [5.51, 1.89, 31.71], [2.6, 3.8, 31.71], [2.78, 1.89, 31.23], [1.25, 4.13, 30.45], [1.37, 7.56, 50.53], [5.53, 5.66, 49.48], [2.53, 7.56, 49.2], [3.04, 5.66, 49.39], [1.41, 7.56, 47.76], [4.25, 7.55, 47.8], [2.72, 5.67, 46.29], [5.38, 7.56, 46.32], [0.12, 5.66, 46.3], [4.18, 7.56, 44.9], [1.39, 7.55, 44.82], [5.5, 5.67, 43.39], [2.59, 0.01, 43.39], [2.91, 5.67, 43.39], [1.39, 7.56, 41.97], [4.19, 7.55, 41.89], [2.7, 5.67, 40.46], [5.38, 0.01, 40.46], [0.12, 5.67, 40.46], [4.18, 7.56, 39.04], [1.39, 7.55, 38.96], [5.5, 5.67, 37.53], [2.59, 0.01, 37.53], [2.91, 5.67, 37.53], [1.36, 7.52, 36.13], [4.17, 7.53, 36.02], [2.68, 5.68, 34.64], [5.39, 0.02, 34.6], [0.07, 5.67, 34.49], [4.18, 0.16, 33.16], [1.4, 0.15, 33.17], [5.38, 5.67, 31.79], [2.6, 7.55, 31.71], [2.87, 5.67, 32.01], [1.25, 7.21, 30.45]], "largest_force_eV_per_A": 0.037}, "notes_on_the_results": {"warnings": ["The slab of KNbO₃ carries a field, by which its levels are put 0.14 eV lower at the interface than in its middle. The values are less sure for that.", "In the slab of KNbO₃, the elements' potentials have shifted from the bulk's by amounts that differ by 0.48 eV, and their mean places its edges.", "KNbO₃'s bare levels, and so the dipole, are those of its partly filled plane, and may be far from a real surface's. So may the line-up, where the crystals hardly bond."]}, "run_times": ["structure search with the learned potential PET-MAD and D3 (160 atoms): 430 s on 16 vCPUs (AMD EPYC).", "r²SCAN+rVV10 potentials and edges of a bulk crystal in our DFT code, 2 runs (5 to 20 atoms): 8 to 20 s each on 16 vCPUs (Intel Xeon).", "HSE06 band edges of a bulk crystal in our DFT code, 2 runs (5 to 20 atoms): 6 to 21 s each on 16 vCPUs (AMD EPYC).", "r²SCAN+rVV10 relaxation of a slab in our DFT code, 3 runs (70 to 160 atoms): 45 to 794 s each on 16 vCPUs (AMD EPYC).", "r²SCAN+rVV10 single point of a slab in our DFT code (160 atoms): 346 s on 60 vCPUs (Intel Xeon).", "r²SCAN+rVV10 single point of a slab in our DFT code, 2 runs (70 to 90 atoms): 31 to 151 s each on 16 vCPUs (AMD EPYC)."]}